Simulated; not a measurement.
{"formula": "BaAl4O7", "space_group": "C2/c", "property": "orbital make-up of the electronic states", "method": {"name": "r²SCAN, with Löwdin's projections of the states", "program": "our DFT code", "known_error": "In our tests on 61 crystals, our DFT code and VASP agreed within 0.05 eV on a centre and 1 point on a share nine times in ten, but another choice of orbitals often changes a share by 10 to 60% of itself, and typically moves a centre by 0.1 eV, or by 0.3 for an early metal's d and 0.7 for a metal's p."}, "notes": ["Our DFT code projects the states on free atoms' orbitals, made orthogonal by Löwdin's method, and our own script averages over energy, so counts and shares are approximate.", "A shell's centre is the mean energy of the middle 80% of its filled states, over all its element's atoms, and its marks are the means around their 10% and 90% points. Its count includes its share of the bonds, so a formally empty shell has one too.", "What a shell has below the lowest energy that is counted, as in the 2s bands of N, O and F, is left out, so its count can be short.", "Energies are from the valence-band top, and states are counted down to −12 eV, or −17 for Ba 5p. A shell may have gaps between its marks, so its centre is a mean and needn't be a level. Weight in a distant band can pull a mark far out, and the centre too.", "The shares of the highest filled and the lowest empty state are means over any states that are degenerate with them. Those within 0.3 eV can differ, since a flatter band nearby can outweigh that state.", "The empty d shell of Ba is projected on for the shares, and not for the counts.", "The d shell of Ba is wide enough to take in part of the neighbours' states, so its weight in the filled states can be too high.", "These states are calculated without spin–orbit coupling, which would split Ba 5p.", "The remaining notes are on the crystal's structure and ground state.", "The gap in r²SCAN is typically 20 to 30% too narrow, by our tests."], "caution": "Some of these results are doubtful; see the notes after them.", "values": {"filled_shells": {"Ba 5p": {"electrons_per_atom": 5.9, "centre_eV": -10.58, "lower_mark_eV": -10.7, "upper_mark_eV": -9.6}, "Al 3p": {"electrons_per_atom": 0.7, "centre_eV": -3.7, "lower_mark_eV": -5.5, "upper_mark_eV": -1.8}, "O 2p": {"electrons_per_atom": 5.3, "centre_eV": -2.71, "lower_mark_eV": -5.3, "upper_mark_eV": -1.1}}, "shares_within_0.3_eV_of_the_valence_band_top_percent": {"O 2p": 97, "Al 3p": 2, "the rest": 1}, "shares_within_0.3_eV_of_the_conduction_band_bottom_percent": {"Al 3p": 4, "O 2p": 3, "Ba 5d": 2, "the rest": 91}, "shares_of_the_highest_filled_state_percent": {"O 2p": 97, "Al 3p": 1, "the rest": 1}, "shares_of_the_lowest_empty_state_percent": {"Ba 5d": 2, "Al 3p": 2, "O 2p": 1, "the rest": 96}}, "structure": {"cell": {"a": 13.201, "b": 9.247, "c": 5.614, "beta": 104.46}, "sites": [["Ba", "4e", 0, 0.1977, 0.25], ["Al", "8f", 0.1239, 0.4351, 0.7849], ["Al", "8f", 0.1736, 0.085, 0.7943], ["O", "4e", 0, 0.4934, 0.25], ["O", "8f", 0.1246, 0.0287, 0.0413], ["O", "8f", 0.1336, 0.2582, 0.6976], ["O", "8f", 0.1878, 0.4488, 0.1092]], "relaxed_in": "r²SCAN", "starting_structure": "a guess, made by putting other elements into another crystal's structure, and relaxing or resizing it with learned potentials"}, "ground_state": {"method": "r²SCAN", "program": "our DFT code", "energy_above_hull_meV_per_atom": 17, "magnetic_order": "none"}, "notes_on_the_results": {"notes": ["The highest energy at which Ba 5p holds most of the states is −10.50 eV, and the next band begins 4.20 eV above that.", "The rest of the states lies in shells that aren't named, such as most elements' outer s, or in no orbital, as between the atoms. At the conduction-band bottom it is so large that the named shells are a poor description. Most metals' empty p shells aren't projected on, so their neighbours' counts and shares take in part of that weight."]}, "run_times": {"this_property": ["Our DFT code, r²SCAN single point with density of states, 2 runs (24 atoms, 80 k-points, 640-point k-mesh for the density of states): 39 to 45 s each on 16 vCPUs (AMD EPYC).", "Of these, the runs added for the analysis of the shells (methods run: r²SCAN) used 12 vCPU-minutes.", "Of these, the runs added for the analysis of the band edges (methods run: r²SCAN) used 10 vCPU-minutes.", "A calculation may also rest on runs that weren't added for it."]}}